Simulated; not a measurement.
{"formula": "Zr3Mn2Al", "space_group": "P4/mmm", "property": "plasma frequency and Fermi velocity", "method": {"name": "r²SCAN", "program": "The DFT code and BoltzTraP2 26.3.1", "known_error": "In our tests on 28 metals, its plasma frequencies missed the measured ones by 13% in the median and were mostly too high, most of all in the magnets Fe and FeSn, at 1.7 and 2.6 times the measured."}, "notes": ["BoltzTraP2 interpolated the bands from 432 irreducible k-points. The sums over the Fermi surface are at 300 K, without spin–orbit coupling. The plasma frequency is Drude's, unscreened. All electrons are taken to have one mean free path λ, which isn't calculated. Correlations that make electrons heavier are left out.", "These are the figures of the magnetic order that is given, and can change much with that order.", "The remaining notes are on the crystal's structure and ground state.", "r²SCAN can give a metal moments that are too large, or that the real one lacks, and can choose the wrong order.", "r²SCAN's large moments on Mn made several metals' volumes over 5% too large in our tests."], "caution": "The crystal's structure or ground state is in some doubt; see the notes after the results.", "values": {"plasma_frequency_eV": 2.59, "rms_fermi_velocity_1e5_m_per_s": 2.66, "resistivity_times_mean_free_path_1e-16_ohm_m2": 22.1, "lowest_plasma_frequency_eV": 2.06, "highest_plasma_frequency_eV": 2.82, "resistivity_times_mean_free_path_along_best_axis_1e-16_ohm_m2": 18.8, "resistivity_times_mean_free_path_along_worst_axis_1e-16_ohm_m2": 34.4}, "structure": {"cell": {"a": 3.068, "c": 12.122}, "sites": [["Zr", "1a", 0, 0, 0], ["Zr", "2g", 0, 0, 0.3314], ["Mn", "2h", 0.5, 0.5, 0.1654], ["Al", "1d", 0.5, 0.5, 0.5]], "relaxed_in": "r²SCAN", "starting_structure": "a guess, made by putting other elements into a known structure and scaling its cell"}, "ground_state": {"method": "r²SCAN", "program": "dft", "energy_above_hull_meV_per_atom": 112, "magnetic_order": "antiferromagnetic"}, "notes_on_the_results": {"notes": ["The plasma frequency is 2.82 eV in the ab plane and 2.06 along c, with a root mean square of 2.59. On their own k-mesh, these sums have 0.69 states per eV and atom at the Fermi level.", "The resistivity times λ is 18.8 × 10⁻¹⁶ Ω m² in the ab plane and 34.4 along c, with a harmonic mean of 22.1.", "The remaining notes are on the crystal's structure and ground state.", "The crystal's relaxation moved far from the starting structure."]}, "run_times": {"this_property": ["r²SCAN single point with band energies, 5 runs (6 atoms, 768 k-points, spin-polarised): from 12 s (bands at 84 k-points) to 20 s (bands at 320 k-points) on 16 vCPUs (AMD EPYC), summing to 85 s.", "BoltzTraP2, band interpolation and Boltzmann transport, 3 runs (6 atoms, 10 bands): from 5 s (84 irreducible k-points) to 7 s (432 irreducible k-points) on 4 vCPUs (AMD EPYC), summing to 19 s.", "Together these used 24 vCPU-minutes."]}}